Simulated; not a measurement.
{"material": "Fm-3m TbAs(100) on F-43m GaN(110)", "family": "metals on semiconductors and insulators", "design": {"substrate": "GaN F-43m", "film": "TbAs", "fit": 1}, "method": "One abrupt interface between two stoichiometric slabs in vacuum, at 0 K, with the film strained to the substrate. Indices are on the axes of each space group's standard setting. Each crystal was relaxed beforehand in r²SCAN+rVV10 in VASP. The learned potential PET-MAD ranked its faces and endings, and with D3 chose the arrangement, and but for magnetic metals and some other magnets set the film's thinning and inner displacements and each slab's far face, which DFT holds as they are. r²SCAN+rVV10 in our DFT code (PAW, 480 eV, dipole correction) relaxed up to 6 Å on each side of the interface, and the same atoms of each slab alone, for up to three pairs of endings. The values are those of the pair with the highest work of separation less the cost of its two cuts, which is the potential's less what the bare slabs gain in DFT. Band edges are those of the unstrained bulk crystals in HSE06, plus any spin–orbit shift from r²SCAN in VASP, lined up by the atoms' potentials in each slab's middle, and followed to the interface along any field there.", "check_against_measurements": {"summary": "The barriers were compared with published measurements on 249 pairs, whatever face was measured and with a pair's two barriers related by its measured gap, and were 0.45 eV off for electrons and 0.53 for holes (root mean square), with the largest misses on wide gaps. Their differences between two substrates under one metal beat predicting none, though for electrons only narrowly without the gaps of over 5 eV, but those between two metals on one substrate didn't: they were 0.44 eV off against 0.38, though 70% of those measured at 0.2 eV or more had the right sign. The works were compared with those of 62 pairs, mostly from liquid drops on ceramics or glass and then raised by 28% (the median by which the solid metals' calculated surface energies exceed their liquids' measured surface tensions), and were 0.76 J/m² too high on average, most of all on nitrides, SiC and diamond, and their differences were worse than predicting none (1.04 against 0.54 J/m²). The dipole is unchecked. Where two metals' barriers were calculated to differ by 0.65 eV or more, the measured difference was typically a third of that, so a ranking of metals is the calculation's, and may not hold in real contacts. The 25 electron barriers that were calculated at 0.6 eV or less, with 1.5 eV or more for holes, were 0.5 eV too low on average. About a fifth of the library was added after this comparison: most of its magnets, ordered alloys and semimetals, every crystal of over 24 atoms, and those with Pr, Nd or a noble gas. Eleven electron barriers with those metals, seven of them Cr's, were then 0.77 eV off, or 0.43 without Cr on BN, which was 2.2 eV too low. Three more were stopped unfinished.", "properties": {"electron barrier": {"bar": "missed, with an error in a change of substrate of 0.63 eV, against a bar of 0.40 and 1.31 for predicting no change", "least_change_taken_as_resolved": "0.65 eV"}, "hole barrier": {"bar": "missed, with an error in a change of substrate of 0.80 eV, against a bar of 0.40 and 1.71 for predicting no change", "least_change_taken_as_resolved": "0.8 eV"}}, "failed": {"a barrier's change between two metals on one substrate": "an error of 0.44 eV, against a bar of 0.40 and 0.38 for predicting no change", "work of separation": "an error in a change of 1.04 J/m², against a bar of 0.45 and 0.54 for predicting no change"}}, "known_limit": "Against measurements of liquid metals on crystals with a gap, this method's works of separation did worse than predicting no change. They are those of ideal, clean faces, and can be many times the measured ones, above all on diamond, SiC and nitrides. Where our DFT code holds a lanthanide's 4f shell in the core, it uses pslibrary's PAW files with an added f projector. That projector was set by agreement with VASP, so a repeat in VASP isn't wholly independent. Our DFT code often warns that a k-mesh, which is shifted off Γ, lacks the crystal's symmetry. For 107 bulk crystals with that warning, the HSE06 gaps were within 0.1 eV of VASP's. Its effect on the slabs is untested.", "warnings": ["The 4f electrons of Tb are held in the core, as for a trivalent atom, by pslibrary's PAW files with an added f projector that was set by agreement with VASP.", "Nothing tests how far the two crystals would react in time, or whether this interface could be grown. Other faces, endings or oxygen contents can give very different values."], "caution": "Some of these results are doubtful; see the notes after them.", "substrate": {"formula": "GaN", "space_group": "F-43m", "lattice_lengths_A": [4.497, 4.497, 4.497], "face": "(110)", "cells_in_the_ending": 1, "outer_planes_before_relaxing": "GaN, GaN at 1.6 Å", "on_the_relaxed_bare_face": "each element's outermost atom lies at a depth of 0.0 Å for N and 0.2 Å for Ga", "hse06_gap_eV": 3.0, "r2scan_rvv10_gap_without_spin_orbit_coupling_eV": 2.14, "spin_orbit_coupling_included": true, "bare_ionisation_energy_eV": 6.66, "bare_electron_affinity_eV": 3.66}, "film": {"formula": "TbAs", "space_group": "Fm-3m", "lattice_lengths_A": [5.824, 5.824, 5.824], "face": "(100)", "cells_in_the_ending": 1, "outer_planes_before_relaxing": "TbAs, TbAs at 2.9 Å", "on_the_relaxed_bare_face": "each element's outermost atom lies at a depth of 0.0 Å for As and 0.1 Å for Tb", "note": "The lattice lengths are the unstrained crystal's, and the bare levels the strained film's.", "bare_work_function_eV": 3.97}, "fit": "5 cells of TbAs(100) on 6 of GaN(110), with [031] along [001], in 85.8 Å² and 184 atoms; the film is strained by +3.6% and −2.3% in the plane and +0.1% along its normal", "values": {"electron_barrier_eV": 0.91, "hole_barrier_eV": 2.09, "work_of_separation_J_per_m2": 1.01, "shortest_distance_across_A": 2.37, "interface_dipole_eV": -0.6}, "standard_errors": {}, "definitions": {"electron_barrier_eV": "The substrate's conduction edge less the Fermi level.", "hole_barrier_eV": "The Fermi level less the substrate's valence edge.", "work_of_separation_J_per_m2": "The energy to part the interface into two relaxed slabs, with the film still strained.", "shortest_distance_across_A": "The shortest distance between an atom of the substrate and one of the film.", "interface_dipole_eV": "How far joining raises the film's levels against the substrate's, from where a common vacuum level puts them."}, "search": ["the learned potential PET-MAD, with D3's dispersion, relaxed 32 placings, and has a work of separation of 1.00 J/m² for this one", "GaN ends, before relaxing and in one cell of its face, in GaN, GaN at 1.6 Å", "TbAs ends, before relaxing and in one cell of its face, in TbAs, TbAs at 2.9 Å", "the potential has no spin, and was given Y in place of Tb"], "other_endings": [], "bonding": "shortest distance across 2.37 Å (Tb–N, the film's atom first); contacts within 1.17 times their covalent radii and 0.7 Å of both atoms' shortest: Tb–N 5.8 per nm² at 2.37–2.74 Å, As–Ga 4.7 per nm² at 2.57–2.71 Å, Tb–Ga 5.8 per nm² at 2.92–3.36 Å", "structure": {"cell_A": [[0.0, 8.993, 0.0], [-9.539, 0.0, 0.0], [0.0, 0.0, 43.2]], "symbols": "Ga N Ga N Ga N Ga N Ga N Ga N Ga N Ga N Ga N Ga N Ga N Ga N Ga N Ga N Ga N Ga N Ga N Ga N Ga N Ga N Ga N Ga N Ga N Ga N Ga N Ga N Ga N Ga N Ga N Ga N Ga N Ga N Ga N Ga N Ga N Ga N Ga N Ga N Ga N Ga N Ga N Ga N Ga N Ga N Ga N Ga N Ga N Ga N Ga N Ga N Ga N Ga N Ga N Ga N Ga N Ga N Ga N Ga N Ga N Ga N Ga N Ga N Ga N Ga N Ga N Ga N Ga N Ga N Ga N Ga N Ga N Ga N Tb As Tb As Tb As Tb As Tb As Tb As Tb As Tb As Tb As Tb As Tb As Tb As Tb As Tb As Tb As Tb As Tb As Tb As Tb As Tb As", "substrate_atoms": 144, "positions_from_the_learned_potential_A": [[-4.77, 2.47, 7.5], [-3.18, 3.36, 7.27], [-6.36, 0.02, 8.83], [-4.77, 1.12, 8.87], [-4.77, 2.26, 10.48], [-6.36, 3.38, 10.46], [-6.36, 0.0, 12.05], [-4.77, 1.12, 12.05], [-4.77, 2.25, 13.64], [-6.36, 3.37, 13.64], [-3.18, 0.0, 15.23], [-4.77, 1.12, 15.23], [-4.77, 2.25, 16.82], [-3.18, 3.37, 16.82], [-6.36, 0.0, 18.41], [-4.77, 1.12, 18.41], [-4.77, 2.25, 19.99], [-6.36, 3.36, 19.99], [-6.36, 0.02, 21.59], [-4.76, 1.13, 21.6], [-4.77, 2.23, 23.21], [-6.41, 3.3, 23.17], [-6.41, 0.25, 24.79], [-4.68, 1.06, 24.82], [-4.77, 6.96, 7.5], [-3.18, 7.86, 7.27], [-6.36, 4.51, 8.83], [-4.77, 5.61, 8.87], [-4.77, 6.75, 10.48], [-6.36, 7.88, 10.46], [-6.36, 4.5, 12.05], [-4.77, 5.62, 12.05], [-4.77, 6.74, 13.64], [-6.36, 7.87, 13.64], [-3.18, 4.5, 15.23], [-4.77, 5.62, 15.23], [-4.77, 6.74, 16.82], [-3.18, 7.87, 16.82], [-6.36, 4.5, 18.41], [-4.77, 5.62, 18.41], [-4.78, 6.74, 19.99], [-6.36, 7.88, 20.01], [-6.35, 4.49, 21.54], [-4.78, 5.63, 21.58], [-4.77, 6.76, 23.21], [-6.34, 7.95, 23.25], [-6.44, 4.74, 24.42], [-4.75, 5.42, 24.59], [-1.59, 2.47, 7.5], [-9.54, 3.36, 7.27], [-3.18, 0.02, 8.83], [-1.59, 1.12, 8.87], [-1.59, 2.26, 10.48], [-3.18, 3.38, 10.46], [-3.18, 0.0, 12.05], [-1.59, 1.12, 12.05], [-1.59, 2.25, 13.64], [-3.18, 3.37, 13.64], [-0.0, 0.0, 15.23], [-1.59, 1.12, 15.23], [-1.59, 2.25, 16.82], [-0.0, 3.37, 16.82], [-3.18, 0.0, 18.41], [-1.59, 1.12, 18.41], [-1.59, 2.26, 19.98], [-3.19, 3.37, 19.99], [-3.17, 0.01, 21.52], [-1.58, 1.14, 21.57], [-1.52, 2.31, 23.15], [-3.17, 3.3, 23.14], [-3.06, 0.21, 24.4], [-1.49, 1.17, 24.7], [-1.59, 6.96, 7.5], [-9.54, 7.86, 7.27], [-3.18, 4.51, 8.83], [-1.59, 5.61, 8.87], [-1.59, 6.75, 10.48], [-3.18, 7.88, 10.46], [-3.18, 4.5, 12.05], [-1.59, 5.62, 12.05], [-1.59, 6.74, 13.64], [-3.18, 7.87, 13.64], [-0.0, 4.5, 15.23], [-1.59, 5.62, 15.23], [-1.59, 6.74, 16.82], [-0.0, 7.87, 16.82], [-3.18, 4.5, 18.41], [-1.59, 5.62, 18.41], [-1.59, 6.73, 19.99], [-3.18, 7.86, 19.98], [-3.2, 4.49, 21.57], [-1.61, 5.59, 21.58], [-1.63, 6.65, 23.21], [-3.15, 7.83, 23.13], [-3.2, 4.38, 24.71], [-1.66, 5.55, 24.83], [-7.95, 2.47, 7.5], [-6.36, 3.36, 7.27], [-9.54, 0.02, 8.83], [-7.95, 1.12, 8.87], [-7.95, 2.26, 10.48], [-9.54, 3.38, 10.46], [0.0, 0.0, 12.05], [-7.95, 1.12, 12.05], [-7.95, 2.25, 13.64], [0.0, 3.37, 13.64], [-6.36, 0.0, 15.23], [-7.95, 1.12, 15.23], [-7.95, 2.25, 16.82], [-6.36, 3.37, 16.82], [0.0, 0.0, 18.41], [-7.95, 1.12, 18.41], [-7.96, 2.24, 19.99], [-9.53, 3.38, 20.02], [-0.02, 8.99, 21.54], [-7.97, 1.12, 21.58], [-8.03, 2.23, 23.18], [-9.51, 3.47, 23.25], [-0.08, 8.89, 24.6], [-8.13, 1.1, 24.73], [-7.95, 6.96, 7.5], [-6.36, 7.86, 7.27], [-9.54, 4.51, 8.83], [-7.95, 5.61, 8.87], [-7.95, 6.75, 10.48], [-9.54, 7.88, 10.46], [0.0, 4.5, 12.05], [-7.95, 5.62, 12.05], [-7.95, 6.74, 13.64], [0.0, 7.87, 13.64], [-6.36, 4.5, 15.23], [-7.95, 5.62, 15.23], [-7.95, 6.74, 16.82], [-6.36, 7.87, 16.82], [0.0, 4.5, 18.41], [-7.95, 5.62, 18.41], [-7.94, 6.75, 19.98], [-0.01, 7.85, 19.98], [-9.52, 4.53, 21.59], [-7.92, 5.64, 21.57], [-7.92, 6.84, 23.11], [-0.05, 7.78, 23.09], [-9.46, 4.73, 24.79], [-7.91, 5.87, 24.75], [-8.62, 4.64, 35.78], [-1.94, 5.53, 35.93], [-1.94, 5.53, 33.0], [-8.62, 4.63, 32.97], [-8.68, 4.6, 30.09], [-7.69, 7.28, 30.07], [-2.0, 5.67, 27.14], [-8.64, 4.41, 27.23], [-4.81, 6.43, 35.78], [-7.66, 7.33, 35.93], [-7.66, 7.33, 33.0], [-4.81, 6.43, 32.97], [-4.8, 6.47, 30.13], [-3.82, 0.19, 30.09], [-7.63, 7.09, 27.08], [-4.82, 6.56, 27.32], [-6.71, 1.04, 35.78], [-0.03, 1.94, 35.93], [-0.03, 1.93, 33.0], [-6.71, 1.04, 32.97], [-6.75, 0.99, 30.13], [-5.76, 3.73, 30.13], [-0.01, 1.83, 26.69], [-6.78, 0.94, 27.36], [-2.9, 2.84, 35.78], [-5.76, 3.73, 35.93], [-5.76, 3.73, 33.0], [-2.9, 2.83, 32.97], [-2.84, 2.87, 30.04], [-1.93, 5.58, 30.1], [-5.66, 3.76, 27.38], [-2.93, 2.99, 27.08], [-0.99, 8.23, 35.78], [-3.85, 0.14, 35.93], [-3.85, 0.14, 33.0], [-0.99, 8.23, 32.97], [-0.95, 8.25, 30.04], [-0.05, 1.92, 30.05], [-4.09, 0.3, 27.22], [-0.86, 8.19, 27.07]], "relaxed_positions_A": [[-4.77, 2.47, 7.5], [-3.18, 3.36, 7.27], [-6.36, 0.02, 8.83], [-4.77, 1.12, 8.87], [-4.77, 2.26, 10.48], [-6.36, 3.38, 10.46], [-6.36, 0.0, 12.05], [-4.77, 1.12, 12.05], [-4.77, 2.25, 13.64], [-6.36, 3.37, 13.64], [-3.18, 0.0, 15.23], [-4.77, 1.12, 15.23], [-4.77, 2.25, 16.82], [-3.18, 3.37, 16.82], [-6.36, 0.0, 18.41], [-4.77, 1.12, 18.41], [-4.76, 2.24, 20.0], [-6.36, 3.36, 19.99], [-6.35, 0.02, 21.6], [-4.76, 1.13, 21.59], [-4.76, 2.23, 23.22], [-6.4, 3.29, 23.16], [-6.39, 0.23, 24.8], [-4.67, 1.06, 24.8], [-4.77, 6.96, 7.5], [-3.18, 7.86, 7.27], [-6.36, 4.51, 8.83], [-4.77, 5.61, 8.87], [-4.77, 6.75, 10.48], [-6.36, 7.88, 10.46], [-6.36, 4.5, 12.05], [-4.77, 5.62, 12.05], [-4.77, 6.74, 13.64], [-6.36, 7.87, 13.64], [-3.18, 4.5, 15.23], [-4.77, 5.62, 15.23], [-4.77, 6.74, 16.82], [-3.18, 7.87, 16.82], [-6.36, 4.5, 18.41], [-4.77, 5.62, 18.41], [-4.77, 6.74, 20.0], [-6.36, 7.88, 20.01], [-6.35, 4.49, 21.55], [-4.78, 5.63, 21.59], [-4.77, 6.75, 23.25], [-6.33, 7.94, 23.24], [-6.46, 4.73, 24.42], [-4.77, 5.4, 24.63], [-1.59, 2.47, 7.5], [-9.54, 3.36, 7.27], [-3.18, 0.02, 8.83], [-1.59, 1.12, 8.87], [-1.59, 2.26, 10.48], [-3.18, 3.38, 10.46], [-3.18, 0.0, 12.05], [-1.59, 1.12, 12.05], [-1.59, 2.25, 13.64], [-3.18, 3.37, 13.64], [0.0, 0.0, 15.23], [-1.59, 1.12, 15.23], [-1.59, 2.25, 16.82], [0.0, 3.37, 16.82], [-3.18, 0.0, 18.41], [-1.59, 1.12, 18.41], [-1.59, 2.26, 19.99], [-3.18, 3.37, 19.99], [-3.17, 0.0, 21.55], [-1.58, 1.14, 21.57], [-1.52, 2.31, 23.17], [-3.16, 3.3, 23.13], [-3.04, 0.2, 24.44], [-1.48, 1.18, 24.71], [-1.59, 6.96, 7.5], [-9.54, 7.86, 7.27], [-3.18, 4.51, 8.83], [-1.59, 5.61, 8.87], [-1.59, 6.75, 10.48], [-3.18, 7.88, 10.46], [-3.18, 4.5, 12.05], [-1.59, 5.62, 12.05], [-1.59, 6.74, 13.64], [-3.18, 7.87, 13.64], [0.0, 4.5, 15.23], [-1.59, 5.62, 15.23], [-1.59, 6.74, 16.82], [0.0, 7.87, 16.82], [-3.18, 4.5, 18.41], [-1.59, 5.62, 18.41], [-1.59, 6.73, 20.01], [-3.18, 7.86, 19.99], [-3.2, 4.49, 21.59], [-1.6, 5.59, 21.58], [-1.62, 6.64, 23.23], [-3.15, 7.82, 23.15], [-3.2, 4.37, 24.73], [-1.66, 5.54, 24.82], [-7.95, 2.47, 7.5], [-6.36, 3.36, 7.27], [-9.54, 0.02, 8.83], [-7.95, 1.12, 8.87], [-7.95, 2.26, 10.48], [-9.54, 3.38, 10.46], [0.0, 0.0, 12.05], [-7.95, 1.12, 12.05], [-7.95, 2.25, 13.64], [0.0, 3.37, 13.64], [-6.36, 0.0, 15.23], [-7.95, 1.12, 15.23], [-7.95, 2.25, 16.82], [-6.36, 3.37, 16.82], [0.0, 0.0, 18.41], [-7.95, 1.12, 18.41], [-7.96, 2.24, 20.0], [-9.53, 3.38, 20.01], [-0.02, 8.98, 21.56], [-7.97, 1.11, 21.57], [-8.02, 2.22, 23.19], [-9.5, 3.47, 23.24], [-0.06, 8.9, 24.64], [-8.11, 1.1, 24.73], [-7.95, 6.96, 7.5], [-6.36, 7.86, 7.27], [-9.54, 4.51, 8.83], [-7.95, 5.61, 8.87], [-7.95, 6.75, 10.48], [-9.54, 7.88, 10.46], [0.0, 4.5, 12.05], [-7.95, 5.62, 12.05], [-7.95, 6.74, 13.64], [0.0, 7.87, 13.64], [-6.36, 4.5, 15.23], [-7.95, 5.62, 15.23], [-7.95, 6.74, 16.82], [-6.36, 7.87, 16.82], [0.0, 4.5, 18.41], [-7.95, 5.62, 18.41], [-7.94, 6.75, 19.98], [-0.0, 7.85, 19.98], [-9.52, 4.53, 21.6], [-7.92, 5.64, 21.57], [-7.92, 6.84, 23.12], [-0.05, 7.79, 23.1], [-9.46, 4.72, 24.8], [-7.91, 5.86, 24.74], [-8.63, 4.66, 35.79], [-1.95, 5.56, 35.94], [-1.95, 5.56, 33.01], [-8.63, 4.66, 32.98], [-8.69, 4.63, 30.11], [-7.7, 7.31, 30.08], [-1.98, 5.67, 27.16], [-8.64, 4.44, 27.22], [-4.81, 6.46, 35.79], [-7.67, 7.36, 35.94], [-7.67, 7.35, 33.01], [-4.81, 6.46, 32.98], [-4.8, 6.5, 30.12], [-3.83, 0.21, 30.11], [-7.65, 7.17, 27.13], [-4.81, 6.59, 27.29], [-6.72, 1.06, 35.79], [-0.04, 1.96, 35.94], [-0.04, 1.96, 33.01], [-6.72, 1.06, 32.98], [-6.77, 1.03, 30.14], [-5.78, 3.76, 30.12], [-0.05, 1.87, 26.81], [-6.78, 0.98, 27.34], [-2.91, 2.86, 35.79], [-5.76, 3.76, 35.94], [-5.76, 3.76, 33.01], [-2.91, 2.86, 32.98], [-2.85, 2.88, 30.06], [-1.94, 5.59, 30.11], [-5.68, 3.8, 27.38], [-2.95, 3.01, 27.07], [-1.0, 8.26, 35.79], [-3.86, 0.16, 35.94], [-3.86, 0.16, 33.01], [-1.0, 8.26, 32.98], [-0.97, 8.27, 30.06], [-0.06, 1.94, 30.04], [-4.11, 0.31, 27.25], [-0.88, 8.2, 27.05]], "largest_force_eV_per_A": 0.073}, "notes_on_the_results": {"warnings": ["TbAs has few states at its Fermi level, which its faces, strain or doping can therefore move, and it's calculated without spin–orbit coupling."]}, "run_times": ["structure search with the learned potential PET-MAD and D3 (184 atoms): 337 s on 16 vCPUs (Intel Xeon).", "r²SCAN+rVV10 potentials and edges of a bulk crystal in our DFT code (2 atoms): 6 s on 16 vCPUs (AMD EPYC).", "HSE06 band edges of a bulk crystal in our DFT code (2 atoms): 4 s on 16 vCPUs (AMD EPYC).", "r²SCAN+rVV10 relaxation of a slab in our DFT code, 3 runs (40 to 184 atoms): 25 to 532 s each on 16 vCPUs (AMD EPYC, Intel Xeon).", "r²SCAN+rVV10 single point of a slab in our DFT code, 2 runs (144 to 184 atoms): 261 to 540 s each on 60 vCPUs (AMD EPYC, Intel Xeon).", "r²SCAN+rVV10 single point of a slab in our DFT code (40 atoms): 47 s on 16 vCPUs (AMD EPYC)."]}